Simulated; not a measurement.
{"material": "P2/c MgWO₄(010) on Pnma Sr₂Si(100)", "family": "junctions of semiconductors and insulators", "design": {"substrate": "Sr2Si", "film": "MgWO4", "fit": 1}, "method": "One abrupt interface between two stoichiometric slabs in vacuum, at 0 K, with the film strained to the substrate. Indices are on the axes of each space group's standard setting. Each crystal was relaxed beforehand in r²SCAN+rVV10 in VASP. The learned potential PET-MAD ranked its faces and endings, and with D3 chose the arrangement, and but for magnetic metals and some other magnets set the film's thinning and inner displacements and each slab's far face, which DFT holds as they are. r²SCAN+rVV10 in our DFT code (PAW, 480 eV, dipole correction) relaxed up to 6 Å on each side of the interface, and the same atoms of each slab alone, for up to three pairs of endings. The values are those of the pair with the highest work of separation less the cost of its two cuts, which is the potential's less what the bare slabs gain in DFT. Band edges are those of the unstrained bulk crystals in HSE06, plus any spin–orbit shift from r²SCAN in VASP, lined up by the atoms' potentials in each slab's middle, and followed to the interface along any field there.", "check_against_measurements": {"summary": "The valence offsets were compared with published measurements on 103 pairs, whatever face was measured, and the conduction offsets on 40, many of them derived from measured gaps. They were 0.91 and 0.93 eV off (root mean square). Half of the valence offsets were within 0.38 eV, but 19 missed by over 1 eV, and the worst by 3.9 eV. Sorted afterwards, those with a face that is said to be made neutral by a partly filled plane, or with a warning of a field, did no better than predicting no change, and those with a gap of over 6 eV were about 1.2 eV off. The work and the dipole are unchecked. About a fifth of the library was added after this comparison: most of its magnets, ordered alloys and semimetals, every crystal of over 24 atoms, and those with Pr, Nd or a noble gas.", "properties": {"valence offset": {"bar": "missed, with a mean error in a change of 0.92 eV, against a bar of 0.35 and 1.76 for predicting no change", "least_change_taken_as_resolved": "0.95 eV"}, "conduction offset": {"bar": "missed, with a mean error in a change of 0.70 eV, against a bar of 0.35 and 1.42 for predicting no change", "least_change_taken_as_resolved": "0.95 eV"}}}, "warnings": ["Nothing tests how far the two crystals would react in time, or whether this interface could be grown. Other faces, endings or oxygen contents can give very different values."], "caution": "Some of these results are doubtful; see the notes after them.", "substrate": {"formula": "Sr2Si", "space_group": "Pnma", "lattice_lengths_A": [8.091, 5.12, 9.56], "face": "(100)", "cells_in_the_ending": 1, "outer_planes_before_relaxing": "Sr, Sr at 1.1 Å, Si₂ at 1.9 Å, Sr at 2.7 Å", "on_the_relaxed_bare_face": "each element's outermost atom lies at a depth of 0.0 Å for Sr and 1.2 Å for Si", "hse06_gap_eV": 0.79, "r2scan_rvv10_gap_without_spin_orbit_coupling_eV": 0.59, "spin_orbit_coupling_included": true, "bare_ionisation_energy_eV": 2.44, "bare_electron_affinity_eV": 1.65}, "film": {"formula": "MgWO4", "space_group": "P2/c", "lattice_lengths_A": [4.658, 5.651, 4.908], "face": "(010)", "cells_in_the_ending": 1, "outer_planes_before_relaxing": "MgO₂, W at 1.1 Å, O₂ at 1.5 Å, O₂ at 2.7 Å", "on_the_relaxed_bare_face": "each element's outermost atom lies at a depth of 0.0 Å for O, 0.6 Å for Mg and 1.0 Å for W", "note": "The lattice lengths are the unstrained crystal's, and the bare levels the strained film's.", "hse06_gap_eV": 4.81, "r2scan_rvv10_gap_without_spin_orbit_coupling_eV": 3.78, "spin_orbit_coupling_included": true, "bare_ionisation_energy_eV": 8.04, "bare_electron_affinity_eV": 3.23}, "fit": "2 cells of MgWO₄(010) on 1 of Sr₂Si(100), with [001] along [010], in 49.0 Å² and 132 atoms; the film is strained by +4.4% and +2.5% in the plane and −2.4% along its normal", "values": {"valence_offset_eV": -4.33, "conduction_offset_eV": -0.31, "work_of_separation_J_per_m2": 0.91, "shortest_distance_across_A": 2.45, "interface_dipole_eV": 1.27, "alignment": "staggered (type II), with the lower conduction edge in MgWO₄ and the higher valence edge in Sr₂Si"}, "standard_errors": {"valence_offset_eV": 0.2, "conduction_offset_eV": 0.2, "interface_dipole_eV": 0.2}, "definitions": {"valence_offset_eV": "The film's valence edge less the substrate's.", "conduction_offset_eV": "The film's conduction edge less the substrate's.", "work_of_separation_J_per_m2": "The energy to part the interface into two relaxed slabs, with the film still strained.", "shortest_distance_across_A": "The shortest distance between an atom of the substrate and one of the film.", "interface_dipole_eV": "How far joining raises the film's levels against the substrate's, from where a common vacuum level puts them.", "standard_errors": "Rough allowances for tied endings, a field in a slab, charge in r²SCAN's bands or a semimetal's gap on the k-mesh. They aren't statistical, and leave out the method's own error."}, "search": ["the learned potential PET-MAD, with D3's dispersion, relaxed 32 placings, and has a work of separation of 1.07 J/m² for this one", "Sr₂Si ends, before relaxing and in one cell of its face, in Sr, Sr at 1.1 Å, Si₂ at 1.9 Å, Sr at 2.7 Å", "MgWO₄ ends, before relaxing and in one cell of its face, in MgO₂, W at 1.1 Å, O₂ at 1.5 Å, O₂ at 2.7 Å"], "other_endings": [], "bonding": "shortest distance across 2.45 Å (O–Sr, the film's atom first); contacts within 1.17 times their covalent radii and 0.7 Å of both atoms' shortest: O–Sr 8.2 per nm² at 2.45–2.77 Å", "structure": {"cell_A": [[5.12, 0.0, 0.0], [0.0, 9.56, 0.0], [0.0, 0.0, 60.48]], "symbols": "Sr Sr Si Si Sr Sr Sr Sr Si Si Sr Sr Sr Sr Si Si Sr Sr Sr Sr Si Si Sr Sr Sr Sr Si Si Sr Sr Sr Sr Si Si Sr Sr O O Mg W O O O O W Mg O O O O Mg W O O O O W Mg O O O O Mg W O O O O W Mg O O O O Mg W O O O O W Mg O O O O Mg W O O O O W Mg O O O O Mg W O O O O W Mg O O O O Mg W O O O O W Mg O O O O Mg W O O O O W Mg O O", "substrate_atoms": 36, "positions_from_the_learned_potential_A": [[1.28, 7.68, 7.14], [1.28, 3.75, 7.63], [3.84, 5.83, 8.4], [1.28, 0.95, 8.82], [3.84, 8.96, 9.48], [3.85, 3.1, 10.46], [1.29, 6.44, 10.81], [1.28, 0.73, 11.98], [3.84, 8.58, 12.68], [1.28, 3.8, 12.74], [3.84, 5.52, 13.51], [3.84, 1.68, 14.58], [1.28, 7.88, 14.89], [1.28, 4.04, 15.97], [3.84, 5.76, 16.73], [1.28, 0.98, 16.79], [3.84, 8.82, 17.55], [3.84, 3.1, 18.63], [1.28, 6.46, 18.94], [1.28, 0.74, 20.01], [3.84, 8.58, 20.78], [1.28, 3.8, 20.83], [3.84, 5.52, 21.6], [3.84, 1.68, 22.67], [1.28, 7.88, 22.98], [1.28, 4.04, 24.06], [3.84, 5.76, 24.82], [1.28, 0.98, 24.88], [3.84, 8.82, 25.57], [3.84, 3.22, 26.88], [1.27, 6.45, 27.27], [1.28, 0.59, 28.08], [3.83, 8.52, 28.59], [1.29, 3.72, 29.3], [3.83, 5.84, 30.3], [3.86, 1.79, 30.47], [2.11, 5.09, 53.34], [0.31, 7.38, 53.34], [3.77, 3.84, 52.77], [1.21, 6.23, 52.32], [4.78, 5.2, 51.84], [2.75, 7.26, 51.84], [0.2, 7.26, 50.64], [2.21, 5.21, 50.64], [3.77, 6.23, 50.21], [1.21, 8.62, 49.45], [3.03, 7.46, 49.13], [4.51, 5.01, 49.14], [1.93, 5.01, 47.81], [0.49, 7.45, 47.82], [3.77, 3.84, 47.53], [1.21, 6.23, 46.71], [4.73, 5.22, 46.33], [2.8, 7.24, 46.33], [0.24, 7.25, 45.11], [2.17, 5.22, 45.11], [3.77, 6.23, 44.73], [1.21, 8.62, 43.91], [3.05, 7.45, 43.62], [4.49, 5.01, 43.63], [1.93, 5.01, 42.3], [0.49, 7.45, 42.3], [3.77, 3.84, 42.02], [1.21, 6.23, 41.2], [4.73, 5.22, 40.81], [2.8, 7.24, 40.81], [0.24, 7.25, 39.6], [2.17, 5.22, 39.59], [3.77, 6.23, 39.21], [1.21, 8.62, 38.39], [3.05, 7.45, 38.11], [4.49, 5.01, 38.11], [1.93, 5.0, 36.73], [0.44, 7.44, 36.74], [3.77, 3.84, 36.58], [1.13, 6.19, 35.67], [4.66, 5.2, 35.29], [2.68, 7.25, 35.19], [0.14, 7.21, 34.04], [2.11, 5.14, 34.02], [3.68, 6.16, 33.67], [1.32, 8.51, 33.27], [2.87, 7.26, 32.48], [4.53, 5.03, 32.55], [2.11, 0.31, 53.34], [0.31, 2.6, 53.34], [3.77, 8.62, 52.77], [1.21, 1.45, 52.32], [4.78, 0.42, 51.84], [2.75, 2.48, 51.84], [0.2, 2.48, 50.64], [2.21, 0.43, 50.64], [3.77, 1.45, 50.21], [1.21, 3.84, 49.45], [3.03, 2.68, 49.13], [4.51, 0.23, 49.14], [1.93, 0.23, 47.81], [0.49, 2.67, 47.82], [3.77, 8.62, 47.53], [1.21, 1.45, 46.71], [4.73, 0.44, 46.33], [2.8, 2.46, 46.33], [0.24, 2.47, 45.11], [2.17, 0.44, 45.11], [3.77, 1.45, 44.73], [1.21, 3.84, 43.91], [3.05, 2.67, 43.62], [4.49, 0.23, 43.63], [1.93, 0.23, 42.3], [0.49, 2.67, 42.3], [3.77, 8.62, 42.02], [1.21, 1.45, 41.2], [4.73, 0.44, 40.81], [2.8, 2.46, 40.81], [0.24, 2.47, 39.6], [2.17, 0.44, 39.59], [3.77, 1.45, 39.21], [1.21, 3.84, 38.39], [3.05, 2.67, 38.11], [4.49, 0.23, 38.11], [1.97, 0.22, 36.74], [0.5, 2.68, 36.76], [3.76, 8.62, 36.55], [1.31, 1.52, 35.7], [4.83, 0.41, 35.26], [2.89, 2.45, 35.32], [0.39, 2.44, 34.05], [2.33, 0.38, 34.07], [3.93, 1.35, 33.73], [1.29, 3.76, 32.79], [3.1, 2.55, 32.64], [4.76, 0.31, 32.52]], "relaxed_positions_A": [[1.28, 7.68, 7.14], [1.28, 3.75, 7.63], [3.84, 5.83, 8.4], [1.28, 0.95, 8.82], [3.84, 8.96, 9.48], [3.85, 3.1, 10.46], [1.29, 6.44, 10.81], [1.28, 0.73, 11.98], [3.84, 8.58, 12.68], [1.28, 3.8, 12.74], [3.84, 5.52, 13.51], [3.84, 1.68, 14.58], [1.28, 7.88, 14.89], [1.28, 4.04, 15.97], [3.84, 5.76, 16.73], [1.28, 0.98, 16.79], [3.84, 8.82, 17.55], [3.84, 3.1, 18.63], [1.28, 6.46, 18.94], [1.28, 0.74, 20.01], [3.84, 8.58, 20.78], [1.28, 3.8, 20.83], [3.84, 5.52, 21.6], [3.84, 1.68, 22.67], [1.28, 7.88, 22.98], [1.28, 4.04, 24.06], [3.84, 5.76, 24.82], [1.28, 0.98, 24.88], [3.84, 8.8, 25.57], [3.84, 3.2, 26.83], [1.25, 6.44, 27.3], [1.3, 0.61, 28.07], [3.86, 8.52, 28.64], [1.28, 3.69, 29.39], [3.75, 5.84, 30.29], [3.9, 1.76, 30.44], [2.12, 5.06, 53.32], [0.33, 7.35, 53.33], [3.78, 3.81, 52.76], [1.22, 6.2, 52.3], [4.79, 5.17, 51.83], [2.77, 7.24, 51.82], [0.21, 7.23, 50.63], [2.23, 5.18, 50.62], [3.78, 6.2, 50.2], [1.22, 8.59, 49.43], [3.04, 7.43, 49.12], [4.53, 4.98, 49.12], [1.94, 4.99, 47.8], [0.51, 7.42, 47.8], [3.78, 3.81, 47.52], [1.22, 6.2, 46.7], [4.74, 5.19, 46.31], [2.82, 7.22, 46.31], [0.26, 7.22, 45.1], [2.18, 5.19, 45.09], [3.78, 6.2, 44.71], [1.22, 8.59, 43.89], [3.07, 7.42, 43.61], [4.5, 4.99, 43.61], [1.94, 4.99, 42.28], [0.51, 7.42, 42.29], [3.78, 3.81, 42.0], [1.22, 6.2, 41.18], [4.74, 5.19, 40.8], [2.82, 7.22, 40.8], [0.26, 7.22, 39.58], [2.18, 5.19, 39.58], [3.78, 6.2, 39.2], [1.22, 8.59, 38.38], [3.07, 7.42, 38.09], [4.5, 4.99, 38.09], [1.94, 4.97, 36.74], [0.47, 7.42, 36.73], [3.78, 3.82, 36.5], [1.17, 6.17, 35.65], [4.7, 5.19, 35.27], [2.75, 7.21, 35.23], [0.18, 7.23, 34.02], [2.13, 5.14, 34.01], [3.71, 6.2, 33.65], [1.25, 8.56, 33.08], [2.88, 7.29, 32.48], [4.52, 5.04, 32.54], [2.12, 0.28, 53.32], [0.33, 2.57, 53.33], [3.78, 8.59, 52.76], [1.22, 1.42, 52.3], [4.79, 0.39, 51.83], [2.77, 2.46, 51.82], [0.21, 2.45, 50.63], [2.23, 0.4, 50.62], [3.78, 1.42, 50.2], [1.22, 3.81, 49.43], [3.04, 2.65, 49.12], [4.53, 0.2, 49.12], [1.94, 0.21, 47.8], [0.51, 2.64, 47.8], [3.78, 8.59, 47.52], [1.22, 1.42, 46.7], [4.74, 0.41, 46.31], [2.82, 2.44, 46.31], [0.26, 2.44, 45.1], [2.18, 0.41, 45.09], [3.78, 1.42, 44.71], [1.22, 3.81, 43.89], [3.07, 2.64, 43.61], [4.5, 0.21, 43.61], [1.94, 0.21, 42.28], [0.51, 2.64, 42.29], [3.78, 8.59, 42.0], [1.22, 1.42, 41.18], [4.74, 0.41, 40.8], [2.82, 2.44, 40.8], [0.26, 2.44, 39.58], [2.18, 0.41, 39.58], [3.78, 1.42, 39.2], [1.22, 3.81, 38.38], [3.07, 2.64, 38.09], [4.5, 0.21, 38.09], [1.97, 0.19, 36.74], [0.5, 2.66, 36.75], [3.78, 8.59, 36.48], [1.29, 1.47, 35.67], [4.82, 0.4, 35.27], [2.88, 2.42, 35.3], [0.36, 2.44, 34.04], [2.29, 0.36, 34.05], [3.88, 1.36, 33.71], [1.26, 3.78, 32.76], [3.09, 2.56, 32.62], [4.72, 0.3, 32.51]], "largest_force_eV_per_A": 0.074}, "notes_on_the_results": {"warnings": ["In the slab of MgWO₄, the elements' potentials have shifted from the bulk's by amounts that differ by 0.31 eV, and their mean places its edges.", "In r²SCAN's narrower gaps the two crystals' bands overlap, so charge that passes between them may make the offsets too small."]}, "run_times": ["structure search with the learned potential PET-MAD and D3 (132 atoms): 275 s on 16 vCPUs (AMD EPYC).", "r²SCAN+rVV10 potentials and edges of a bulk crystal in our DFT code, 2 runs (12 atoms): 5 to 6 s each on 16 vCPUs (AMD EPYC).", "HSE06 band edges of a bulk crystal in our DFT code, 2 runs (12 atoms): 10 to 13 s each on 16 vCPUs (AMD EPYC).", "r²SCAN+rVV10 relaxation of a slab in our DFT code, 3 runs (36 to 132 atoms): 47 to 374 s each on 16 vCPUs (Intel Xeon).", "r²SCAN+rVV10 single point of a slab in our DFT code, 3 runs (36 to 132 atoms): 26 to 138 s each on 16 vCPUs (Intel Xeon)."]}